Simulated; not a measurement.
{"reaction": "SiBr4 + PH3 → PH2SiBr3 + HBr", "what": "Protolysis in the gas: the PH2 of PH3 takes the place of Br on Si, and that leaves with its H.", "about": "One reaction of two uncharged molecules in the gas. The first is a precursor for atomic layer or chemical vapour deposition, a fragment of one or the product of its earlier exchanges, and the other a co-reactant, etchant, by-product or radical that it may meet. Such reactions run where doses overlap, and are only analogues of those on a surface. The reaction was listed by rule, so the same pair may react faster in another way, and its molecules may never have been made. Each is taken as a monomer, though some, such as BH3 and many of Al's, dimerise. Formulas show which atoms are joined, and no multiple bonds.", "method": {"program": "PySCF 2.15.1, in Gaussian basis sets with density fitting. Elements beyond Kr have scalar-relativistic core potentials, and lighter ones no relativity.", "search": "The learned potential OrbMol-v2 searched each molecule's shapes, conformers and spins. It sought the path from random guesses with the bonds half made, and by drawing the free molecules together, and followed each saddle down on both sides. Isomers of one complex are taken to interconvert freely.", "structures": "The lowest few forms of each molecule and the lowest path's saddles were relaxed in ωB97X-D3(BJ), in def2-TZVP with def2-SVP on C and H. So were that path's intermediates, and the reactants' complex and the deepest one where the potential binds them by over 34 kJ/mol, in one whole spin. That functional also gave the harmonic vibrations (by finite differences), the dipoles, the Mayer bond orders and the Hirshfeld charges, whose free atoms are spherical, spin-restricted Hartree–Fock ones.", "energies": "Single points on those structures in def2-TZVPD, with no counterpoise correction. ωB97M-V is the main method, and each molecule has the spin that is lowest in it. Open shells are unrestricted, and so is a singlet saddle, pair's complex or molecule with a partly filled d shell, where ωB97X-D3(BJ) finds that lower. Those states were tested for stability only in that functional, from which the others start. The d⁰ molecules of Cr, Ru and Os were tested too, unless a doubt says otherwise, but are taken as open shells only where all four functionals prefer that by 8 kJ/mol or more, since exact exchange favours it. Other singlet molecules are restricted and untested. r²SCAN has no exact exchange, and usually puts barriers too low. Spin–orbit coupling is left out, but for the levels of free O, OH and halogen atoms, which are from separate first-order PBE0 runs in our DFT code.", "CCSD(T)": "On restricted Hartree–Fock orbitals with a frozen core, in def2-TZVPP, plus MP2's change on going to def2-QZVPP. It isn't extrapolated to a complete basis. Transition metals' outer s and p shells, and the d shells of Ga to Br and In to I, are correlated in these valence bases with no counterpoise correction, which overbinds their saddles and complexes (by up to 26 kJ/mol, or 39%, in a few tests in MP2).", "thermal_terms": "Ideal gases at 1 bar, of rigid rotors with unscaled harmonic vibrations, each in one conformer. The entropy of modes under about 100 cm⁻¹ is damped by Grimme's formula. All the methods share these terms.", "rates": "Transition-state theory from the free reactants over each saddle, with Eckart's tunnelling. That is in series with their meeting, as hard spheres 5 Å across, and with the products' parting, by detailed balance with such a meeting (or for a single product, with its falling apart at kT/h). They're forward rates, in the limit of high pressure, with any complex in a steady state. An error of 10 kJ/mol changes one eightfold at 300 °C. The shared entropies' error can be tenfold too, and isn't in the spread."}, "known_errors": ["Against measurements on small molecules, ωB97M-V missed three of our five marks. Its reaction enthalpies are off by 7 kJ/mol on average (8%) in 27 cases with no transition metal, which passed, and by 20 (24%) in 14 with one, which missed. Its 16 rates of abstraction are off threefold on average, which passed. Its 12 other rates are off twentyfold, and their changes between like cases by 106%, which missed. The worst are its only two of transition metals: Ti(NMe2)4 with NH3 is ten million times too slow, for no known reason, and Fe(CO)4 with H2, which changes spin, 20,000 times too fast. Its 20 activation energies are off by 7 kJ/mol (42%), which missed. In that order CCSD(T), which lacks that Ti case, is off by 6%, 16%, elevenfold, eightfold and 21%. Four more cases have no calculated rate. Nearly all the rates are of silanes and germanes, and none is of Mo, W, Ru, Rh or Ir, nor of an exchange between centres, a silylation, an addition to an oxo or a transfer of O.", "In 47 random cases with a rate, most of them small, a separate search from other random starts gave one over ten times higher in 1 (2%), by 300,000 times, and over ten times lower in 2.", "DFT refines only the potential's lowest saddle for a stage, unless that fails. "], "molecules": {"SiBr4": {"spin": "singlet", "reacting_bonds": ["Si–Br 2.18 Å, order 1.26"], "charges_e": ["Si +0.25"], "dipole_D": 0.01, "symmetry_number": 12}, "PH3": {"spin": "singlet", "reacting_bonds": ["H–P 1.42 Å, order 0.98"], "dipole_D": 0.72, "symmetry_number": 3}, "PH2SiBr3": {"spin": "singlet", "reacting_bonds": ["Si–P 2.22 Å, order 1.12"], "charges_e": ["Si +0.23"], "dipole_D": 1.3, "symmetry_number": 1}, "HBr": {"spin": "singlet", "reacting_bonds": ["H–Br 1.42 Å, order 0.99"], "dipole_D": 0.95, "symmetry_number": 1}}, "reaction_enthalpy_at_298_K_kJ_mol": {"ωB97M-V": 55.6, "PW6B95-D3(BJ)": 53.6, "PBE0-D3(BJ)": 47.6, "r²SCAN-D4": 52.2, "CCSD(T)": 54.3, "range": "8.0 kJ/mol, 15% of their mean size", "signs": "agree"}, "of_which_zero_point_kJ_mol": -2.2, "reaction_entropy_at_298_K_J_mol_K": 17.5, "ωB97M-V_reaction_free_energy_at_1_bar_kJ_mol": {"100 °C": 49.1, "200 °C": 47.1, "300 °C": 44.9, "400 °C": 42.6}, "paths": [{"whole_spin": "singlet", "tries": 216, "path": "The lowest found. A lower one may exist.", "stages": [{"saddle_between": "the reactants' complex and the products' complex, by descents in DFT", "imaginary_mode_cm-1": "842i", "enthalpy_over_the_free_reactants_at_298_K_kJ_mol": {"ωB97M-V": 154.9, "PW6B95-D3(BJ)": 137.9, "PBE0-D3(BJ)": 122.8, "r²SCAN-D4": 125.1, "CCSD(T)": 154.3, "range": "32.1 kJ/mol, 23% of their mean size", "signs": "agree"}, "of_which_zero_point_kJ_mol": 1.9, "entropy_at_298_K_J_mol_K": -137.3, "parting": ["Si–Br 3.39 Å, order 0.14", "H–P 1.49 Å, order 0.72"], "forming": ["Si–P 2.25 Å, order 0.93", "H–Br 1.96 Å, order 0.26"], "other_bonds_between_the_two": ["Br–P 2.98 Å, order 0.24"], "charge_on_the_first_reactants_atoms_e": -0.32, "structure_Å": "Br 0.00 0.00 0.00; Si 1.40 -0.96 1.34; Br 0.70 -2.79 2.27; Br 1.70 -3.06 -1.30; Br 1.90 0.46 2.96; P 3.38 -1.18 0.29; H 3.01 -1.63 -1.08; H 4.19 -0.10 0.70; H 4.01 -2.29 0.87"}]}], "rates": {"°C": [100, 200, 300, 400], "log10_rate_constant_cm3_per_molecule_and_s": {"ωB97M-V": [-35.1, -30.5, -27.5, -25.3], "PW6B95-D3(BJ)": [-32.8, -28.6, -25.9, -24.0], "PBE0-D3(BJ)": [-30.6, -27.0, -24.5, -22.8], "r²SCAN-D4": [-31.0, -27.2, -24.8, -23.0], "CCSD(T)": [-35.1, -30.5, -27.4, -25.3], "range": [4.5, 3.5, 3.0, 2.5]}, "ωB97M-V_log10_chance_per_collision": [-25.7, -21.2, -18.2, -16.0], "ωB97M-V_limited_at_300_°C_by": "a saddle", "ωB97M-V_tunnelling_factor_at_the_highest_saddle": [1.6, 1.3, 1.2, 1.2]}, "run_times": ["search over shapes, conformers and spins, with the learned potential OrbMol-v2, 4 runs (2 to 7 atoms): 14 to 25 s each on 4 vCPUs (AMD EPYC, Intel Xeon).", "ωB97X-D3(BJ) relaxations and vibrations, and single points in four functionals, in PySCF, 2 runs (5 to 7 atoms): 312 to 416 s each on 8 vCPUs (AMD EPYC).", "ωB97X-D3(BJ) relaxations and vibrations, and single points in four functionals, in PySCF, 2 runs (2 to 4 atoms): 10 to 21 s each on 4 vCPUs (AMD EPYC).", "search for a reaction's path, with the learned potential OrbMol-v2, 2 runs (9 atoms): 160 to 416 s each on 16 vCPUs (AMD EPYC).", "ωB97X-D3(BJ) saddle search and vibrations, and single points in four functionals, in PySCF (9 atoms): 4,301 s on 8 vCPUs (AMD EPYC).", "CCSD(T) in a triple-zeta basis, and MP2 in that and a quadruple-zeta one, in PySCF (9 atoms): 1,561 s on 32 vCPUs (AMD EPYC).", "CCSD(T) in a triple-zeta basis, and MP2 in that and a quadruple-zeta one, in PySCF, 2 runs (5 to 7 atoms): 351 to 1,924 s each on 16 vCPUs (AMD EPYC).", "CCSD(T) in a triple-zeta basis, and MP2 in that and a quadruple-zeta one, in PySCF, 2 runs (2 to 4 atoms): 6 to 7 s each on 4 vCPUs (AMD EPYC)."]}